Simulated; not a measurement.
{"formula": "Ac2(CN2)NI", "space_group": "Cmmm", "property": "orbital make-up of the electronic states", "method": {"name": "r²SCAN, with Löwdin's projections of the states", "program": "our DFT code", "known_error": "In our tests on 61 crystals, our DFT code and VASP agreed within 0.05 eV on a centre and 1 point on a share nine times in ten, but another choice of orbitals often changes a share by 10 to 60% of itself, and typically moves a centre by 0.1 eV, or by 0.3 for an early metal's d and 0.7 for a metal's p."}, "notes": ["Our DFT code projects the states on free atoms' orbitals, made orthogonal by Löwdin's method, and our own script averages over energy, so counts and shares are approximate.", "A shell's centre is the mean energy of the middle 80% of its filled states, over all its element's atoms, and its marks are the means around their 10% and 90% points. Its count includes its share of the bonds, so a formally empty shell has one too.", "What a shell has below the lowest energy that is counted, as in the 2s bands of N, O and F, is left out, so its count can be short.", "Energies are from the valence-band top, and states are counted down to −12 eV. A shell may have gaps between its marks, so its centre is a mean and needn't be a level. Weight in a distant band can pull a mark far out, and the centre too.", "The shares of the highest filled and the lowest empty state are means over any states that are degenerate with them. Those within 0.3 eV can differ, since a flatter band nearby can outweigh that state.", "The rest of the states lies in shells that aren't named, such as most elements' outer s, or in no orbital, as between the atoms. Most metals' empty p shells aren't projected on, so their neighbours' counts and shares take in part of that weight.", "The d shell of Ac is wide enough to take in part of the neighbours' states, so its weight in the filled states can be too high.", "The f shell of Ac is empty in the free atom, so its count is mixed in from other states, and its weight in the filled states depends much on the projection.", "r²SCAN puts the empty f levels of Ac too low, so their share of the lowest empty states can be too high.", "These states are calculated without spin–orbit coupling, which would split I 5p.", "The remaining notes are on the crystal's structure and ground state.", "The gap in r²SCAN is typically 20 to 30% too narrow, by our tests."], "values": {"filled_shells": {"Ac 6d": {"electrons_per_atom": 1.4, "centre_eV": -2.87, "lower_mark_eV": -7.8, "upper_mark_eV": -1.0}, "Ac 5f": {"electrons_per_atom": 0.4, "centre_eV": -2.54, "lower_mark_eV": -7.9, "upper_mark_eV": -0.7}, "C 2p": {"electrons_per_atom": 1.9, "centre_eV": -5.7, "lower_mark_eV": -5.9, "upper_mark_eV": -5.2}, "N 2p": {"electrons_per_atom": 3.8, "centre_eV": -3.0, "lower_mark_eV": -6.3, "upper_mark_eV": -0.9}, "I 5p": {"electrons_per_atom": 5.1, "centre_eV": -3.15, "lower_mark_eV": -4.2, "upper_mark_eV": -2.0}}, "shares_within_0.3_eV_of_the_valence_band_top_percent": {"N 2p": 76, "Ac 5f": 10, "Ac 6d": 8, "I 5p": 1, "the rest": 5}, "shares_within_0.3_eV_of_the_conduction_band_bottom_percent": {"Ac 6d": 59, "Ac 5f": 12, "N 2p": 9, "C 2p": 2, "I 5p": 2, "the rest": 16}, "shares_of_the_highest_filled_state_percent": {"N 2p": 79, "Ac 5f": 12, "Ac 6d": 4, "the rest": 5}, "shares_of_the_lowest_empty_state_percent": {"Ac 6d": 69, "Ac 5f": 8, "N 2p": 7, "C 2p": 5, "I 5p": 2, "the rest": 10}}, "structure": {"cell": {"a": 10.151, "b": 14.368, "c": 4.165}, "sites": [["Ac", "4g", 0.2213, 0, 0], ["Ac", "4j", 0, 0.3641, 0.5], ["C", "4e", 0.25, 0.25, 0], ["N", "4h", 0.3488, 0, 0.5], ["N", "8p", 0.1776, 0.319, 0], ["I", "4j", 0, 0.1283, 0.5]], "relaxed_in": "r²SCAN", "starting_structure": "a guess, made by putting other elements into a structure that a learned potential had relaxed, and scaling its cell"}, "ground_state": {"method": "r²SCAN", "program": "our DFT code", "energy_above_hull_meV_per_atom": 0, "magnetic_order": "none"}, "run_times": {"this_property": ["Our DFT code, r²SCAN single point with density of states (14 atoms, 54 k-points, 637-point k-mesh for the density of states): 29 s on 16 vCPUs (Intel Xeon)."]}}